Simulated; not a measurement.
{"formula": "YPt2In3", "space_group": "P6/mmm", "property": "orbital make-up of the electronic states", "method": {"name": "r²SCAN, with Löwdin's projections of the states", "program": "our DFT code", "known_error": "In our tests on 61 crystals, our DFT code and VASP agreed within 0.05 eV on a centre and 1 point on a share nine times in ten, but another choice of orbitals often changes a share by 10 to 60% of itself, and typically moves a centre by 0.1 eV, or by 0.3 for an early metal's d and 0.7 for a metal's p."}, "notes": ["Our DFT code projects the states on free atoms' orbitals, made orthogonal by Löwdin's method, and our own script averages over energy, so counts and shares are approximate.", "A shell's centre is the mean energy of the middle 80% of its filled states, over all its element's atoms, and its marks are the means around their 10% and 90% points. Its count includes its share of the bonds, so a formally empty shell has one too.", "Energies are from the Fermi level, and states are counted down to −12 eV, or −17 for Y 4d, In 5s and In 5p. A shell may have gaps between its marks, so its centre is a mean and needn't be a level. Weight in a distant band can pull a mark far out, and the centre too.", "Densities of states are of both spins, and are converged to about 5%, except beside narrow peaks and in dips. Those at the Fermi level are averaged over about 0.1 eV, so beside a steep edge they take in its tail.", "The rest of the states lies in shells that aren't named, such as most elements' outer s, or in no orbital, as between the atoms. Most metals' empty p shells aren't projected on, so their neighbours' counts and shares take in part of that weight.", "The d shell of Y is wide enough to take in part of the neighbours' states, so its weight in the filled states and at the Fermi level can be too high.", "These states are calculated without spin–orbit coupling, which would split In 5p and Pt 5d."], "values": {"filled_shells": {"Y 4d": {"electrons_per_atom": 1.9, "centre_eV": -2.14, "lower_mark_eV": -6.0, "upper_mark_eV": -0.3}, "Pt 5d": {"electrons_per_atom": 9.1, "centre_eV": -3.33, "lower_mark_eV": -4.8, "upper_mark_eV": -1.7}, "In 5s": {"electrons_per_atom": 1.0, "centre_eV": -6.79, "lower_mark_eV": -9.7, "upper_mark_eV": -2.5}, "In 5p": {"electrons_per_atom": 2.3, "centre_eV": -3.78, "lower_mark_eV": -8.1, "upper_mark_eV": -0.6}}, "states_at_the_fermi_level_per_eV_per_atom": 0.37, "mean_states_per_eV_per_atom_in_ranges_from_the_fermi_level": {"−1.5 to 0 eV": 0.48, "−0.3 to 0 eV": 0.39, "0 to 0.3 eV": 0.35, "0 to 1.5 eV": 0.29}, "shares_at_the_fermi_level_percent": {"In 5p": 38, "Y 4d": 28, "Pt 5d": 23, "In 5s": 5, "the rest": 7}, "states_at_the_fermi_level_per_eV_per_atom_of_its_element": {"Y 4d": 0.61, "Pt 5d": 0.26, "In 5s": 0.033, "In 5p": 0.28}}, "structure": {"cell": {"a": 5.756, "c": 4.442}, "sites": [["Y", "1a", 0, 0, 0], ["Pt", "2c", "1/3", "2/3", 0], ["In", "3g", 0.5, 0, 0.5]], "relaxed_in": "r²SCAN", "starting_structure": "a guess, made by putting other elements into a structure that a learned potential had relaxed, and scaling its cell"}, "ground_state": {"method": "r²SCAN", "program": "our DFT code", "energy_above_hull_meV_per_atom": 231, "magnetic_order": "none"}, "notes_on_the_results": {"notes": ["Within 1.5 eV of the Fermi level the density of states, per eV and atom and averaged over about 0.1 eV, is highest (0.57) at −0.95 eV. Within 1.5 eV of the Fermi level it is lowest (0.21) at +0.90 eV."]}, "run_times": {"this_property": ["Our DFT code, r²SCAN single point with density of states (6 atoms, 392 k-points, 2,535-point k-mesh for the density of states): 26 s on 4 vCPUs (AMD EPYC)."]}}